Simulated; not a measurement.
{"property": "how strain changes a point defect's energies", "host": "rock-salt MgO", "formula": "MgO", "defect": "S on a site of O", "symbol": "S_O", "method": "Plane-wave PAW DFT, in a supercell of 160 sites with one k-point away from Γ, Gaussian smearing of 0.01 eV and no symmetry, at 0 K and without vibrations, dispersion or spin–orbit coupling. Each charge starts from its own lowest site, structure and spin, which a search of many sites, rebonded shapes and random moves had found in r²SCAN and HSE06, without strain. HSE06 relaxed the atoms to 0.005 eV/Å without strain, and to 0.01 at each strain of the series. DD-r²SCAN and r²SCAN each moved the atoms again, without strain. Each method has its own lattice and elastic constants, and its cutoff's middle is 510 eV in HSE06, 570 eV in DD-r²SCAN and 570 eV in r²SCAN. DD-r²SCAN is a dielectric-dependent global hybrid on r²SCAN, whose 33.3% of exact exchange is the inverse of r²SCAN's optical permittivity. G₀W₀ gives only the slope of the host's gap, on r²SCAN's orbitals and lattice and among 6×6×6 k-points. Each relaxed cell was searched for lower electronic states, with an open shell's net spin held. A strained one starts from the unstrained structure and magnetic order, so another form may come lower under strain. Dipoles come from the stress less the perfect supercell's, averaged over the defect's own symmetry. Charged formation energies have Kumagai and Oba's correction, with r²SCAN's static permittivity and its slope in the strain. Their dipoles take the band edge's own slope, in place of the program's estimated offset.", "known_error": "Against measurements, and as a share of their mean size, HSE06 missed the volumes of 12 dopants in Si, Ge, GaAs and diamond by 20% on average, the pressure shifts of 16 levels in Si, Ge, GaAs and InP by 19%, and the traceless dipoles of 6 defects in Si and diamond by 26%, with every clear sign right. Most of those levels' shifts are largely the band's own. No other host was checked, and so no oxide or nitride.", "definitions": "Strain and stress are positive in tension. The conventional cell's a lies along x and its b in the plane of x and y, and tensors are listed as xx, yy, zz, yz, xz and xy. The elastic dipole is minus the formation energy's slope in the strain, with the atoms' chemical potentials fixed. The relaxation volume is that energy's slope in the pressure, where 1 Å³ is 6.24 meV/GPa. It's the crystal's change of volume at a fixed number of sites. An atom's listed neighbours are only its nearest, and may leave out bonds that are over about a tenth longer. A charged defect's values depend on where its electrons go, and have the Fermi level tied to the valence band's top unless they name the conduction band. Where a strain splits either edge, dipoles and slopes take its mean, while the series takes the highest valence state and the lowest conduction one. Under biaxial strain the crystal is a film on the named plane with a free face, and under uniaxial stress a bar along the named direction with free sides, both by linear elasticity. Planes or directions that are alike in HSE06 are listed apart where another method tells them apart. They may be alike only by chance. Otherwise that method's state has less symmetry, or a slight distortion was averaged away in HSE06, and then which of them is singled out is arbitrary. Slopes are for the printed orientation under each equivalent plane or direction. The series takes at each sign the one that lowers the energy most, as if the defect could turn. Each charge is oriented and turned by itself, so the difference of two charges' printed slopes needn't be a level's.", "notes": ["By the search it can also take the charge +4, at which it wasn't strained.", "All the methods share a supercell and k-point that needn't have the host's symmetry. Where an unpaired electron has nearly equal orbitals to choose from, that can pick one or turn the dipole."], "host_crystal": {"space_group": "Fm-3m", "a_b_c_Å": {"HSE06": [4.202, 4.202, 4.202], "DD-r²SCAN": [4.166, 4.166, 4.166], "r²SCAN": [4.204, 4.204, 4.204]}, "volume_per_atom_Å3": {"HSE06": 9.27, "DD-r²SCAN": 9.04, "r²SCAN": 9.29}, "bulk_modulus_GPa": {"HSE06": 167, "DD-r²SCAN": 181, "r²SCAN": 167}, "elastic_constants_in_HSE06_GPa": {"C11": 306, "C12": 97, "C44": 155}, "band_gap_eV": {"HSE06": 6.55, "DD-r²SCAN": 8.94, "r²SCAN": 5.69}, "gap_under_pressure_meV_per_GPa": {"HSE06": 64.5, "DD-r²SCAN": 64.7, "r²SCAN": 61.2, "G₀W₀": 73.0}, "dipole_to_add_per_unit_charge_for_the_conduction_band_in_HSE06_eV": [10.8, 10.8, 10.8, 0.0, 0.0, 0.0]}, "states": [{"charge": 2, "net_spin_μB": 0, "structure_in_HSE06": {"point_group_within_0.1_Å": "mm2", "in_words": "One S has 1 O at 1.75 Å and 4 Mg at 2.25 to 2.35 Å, and lies 0.37 Å from a site of O, which in the perfect crystal has 6 neighbours at a mean 2.10 Å. The host's other largest moves are O by 0.85 Å, Mg by 0.44 Å and Mg by 0.44 Å.", "nearest_atoms_Å": ["S 0.00 0.00 0.00", "O 0.00 -1.24 -1.24", "Mg 0.00 0.54 -2.19", "Mg 0.00 -2.19 0.53", "Mg 2.31 0.28 0.28", "Mg -2.31 0.28 0.28"]}, "Bader_charges_and_volumes_in_HSE06": "S -0.55 e and 17.7 Å³; the perfect host's Mg +1.74 e and 4.5 Å³; the perfect host's O -1.74 e and 14.1 Å³", "elastic_dipole_eV": {"HSE06": [20.9, 22.7, 22.7, -10.4, 0.0, 0.0], "DD-r²SCAN": [22.2, 23.9, 23.9, -11.1, 0.0, 0.0], "r²SCAN": [21.3, 22.8, 22.8, -10.6, 0.0, 0.0]}, "relaxation_volume_Å3": {"HSE06": 21.2, "DD-r²SCAN": 20.7, "r²SCAN": 21.4}, "relaxation_volume_with_the_Fermi_level_at_the_conduction_band_Å3": {"HSE06": 41.9, "DD-r²SCAN": 41.4, "r²SCAN": 41.0}, "slopes_of_the_formation_energy": {"meV_per_%_of_biaxial_strain": {"(0 0 1), (0 1 0)": {"HSE06": -292, "DD-r²SCAN": -317, "r²SCAN": -301}, "(1 0 0)": {"HSE06": -320, "DD-r²SCAN": -345, "r²SCAN": -326}}, "meV_per_%_of_strain_under_uniaxial_stress": {"[1 1 0], [1 -1 0], [1 0 -1], [1 0 1]": {"HSE06": -139, "DD-r²SCAN": -149, "r²SCAN": -143}, "[0 1 1]": {"HSE06": -43, "DD-r²SCAN": -44, "r²SCAN": -44}, "[0 1 -1]": {"HSE06": -261, "DD-r²SCAN": -279, "r²SCAN": -266}}}}, {"charge": 1, "net_spin_μB": 1, "structure_in_HSE06": {"point_group_within_0.04_Å": "mmm", "in_words": "One S has 6 Mg at 2.31 to 2.33 Å, and lies on a site of O, which in the perfect crystal has 6 neighbours at a mean 2.10 Å. The largest moments, in μB, are 0.45 on S.", "nearest_atoms_Å": ["S 0.00 0.00 0.00", "Mg 0.00 0.00 2.31", "Mg 0.00 0.00 -2.31", "Mg 2.33 0.06 0.01", "Mg -2.32 -0.06 -0.01", "Mg 0.06 2.33 -0.01", "Mg -0.06 -2.33 0.01"]}, "Bader_charges_and_volumes_in_HSE06": "S -1.20 e and 19.9 Å³", "elastic_dipole_eV": {"HSE06": [16.8, 16.8, 17.0, 0.0, 0.0, 4.7], "DD-r²SCAN": [17.8, 17.8, 18.1, 0.0, 0.0, 5.1], "r²SCAN": [17.3, 17.3, 17.3, -2.6, 2.6, 2.6]}, "relaxation_volume_Å3": {"HSE06": 16.2, "DD-r²SCAN": 15.9, "r²SCAN": 16.6}, "relaxation_volume_with_the_Fermi_level_at_the_conduction_band_Å3": {"HSE06": 26.5, "DD-r²SCAN": 26.3, "r²SCAN": 26.4}, "slopes_of_the_formation_energy": {"meV_per_%_of_biaxial_strain": {"(0 0 1)": {"HSE06": -227, "DD-r²SCAN": -248, "r²SCAN": -240}, "(0 1 0), (1 0 0)": {"HSE06": -230, "DD-r²SCAN": -253, "r²SCAN": -240}}, "meV_per_%_of_strain_under_uniaxial_stress": {"[1 1 0]": {"HSE06": -158, "DD-r²SCAN": -170, "r²SCAN": -141}, "[1 -1 0]": {"HSE06": -59, "DD-r²SCAN": -62, "r²SCAN": -87}, "[1 0 -1], [0 1 1]": {"HSE06": -110, "DD-r²SCAN": -119, "r²SCAN": -87}, "[1 0 1], [0 1 -1]": {"HSE06": -110, "DD-r²SCAN": -119, "r²SCAN": -141}}}}, {"charge": 0, "net_spin_μB": 0, "structure_in_HSE06": {"point_group_within_0.1_Å": "m-3m", "in_words": "One S has 6 Mg at 2.28 Å, and lies on a site of O, which in the perfect crystal has 6 neighbours at a mean 2.10 Å.", "nearest_atoms_Å": ["S 0.00 0.00 0.00", "Mg 2.28 0.00 0.00", "Mg -2.28 0.00 0.00", "Mg 0.00 2.28 0.00", "Mg 0.00 0.00 2.28", "Mg 0.00 0.00 -2.28", "Mg 0.00 -2.28 0.00"]}, "Bader_charges_and_volumes_in_HSE06": "S -1.67 e and 20.8 Å³", "elastic_dipole_eV": {"HSE06": [17.5, 17.5, 17.5, 0.0, 0.0, 0.0], "DD-r²SCAN": [18.9, 18.9, 18.9, 0.0, 0.0, 0.0], "r²SCAN": [17.6, 17.6, 17.6, 0.0, 0.0, 0.0]}, "relaxation_volume_Å3": {"HSE06": 16.8, "DD-r²SCAN": 16.8, "r²SCAN": 17.0}, "slopes_of_the_formation_energy": {"meV_per_%_of_biaxial_strain": {"(0 0 1), (0 1 0), (1 0 0)": {"HSE06": -238, "DD-r²SCAN": -264, "r²SCAN": -245}}, "meV_per_%_of_strain_under_uniaxial_stress": {"[1 1 0], [1 -1 0], [1 0 -1], [0 1 1], [1 0 1], [0 1 -1]": {"HSE06": -114, "DD-r²SCAN": -124, "r²SCAN": -116}}}}], "levels": [{"transition": "(+2/+1)", "notes": ["In r²SCAN it lies outside the gap."], "above_the_valence_band_eV": {"HSE06": 0.46, "DD-r²SCAN": 1.4, "r²SCAN": -0.71}, "growth_of_its_distance_from_the_valence_band_meV_per_GPa": {"HSE06": -32, "DD-r²SCAN": -30, "r²SCAN": -30}, "growth_of_its_distance_from_the_conduction_band_meV_per_GPa": {"HSE06": 96, "DD-r²SCAN": 94, "r²SCAN": 91}}, {"transition": "(+1/0)", "above_the_valence_band_eV": {"HSE06": 0.61, "DD-r²SCAN": 1.53, "r²SCAN": 0.12}, "growth_of_its_distance_from_the_valence_band_meV_per_GPa": {"HSE06": 4, "DD-r²SCAN": 5, "r²SCAN": 2}, "growth_of_its_distance_from_the_conduction_band_meV_per_GPa": {"HSE06": 60, "DD-r²SCAN": 59, "r²SCAN": 59}}], "agreement_of_the_methods": "Each of the defect's volumes and slopes has 3 methods. Of the 22 that aren't close to zero, they agree on every sign, and their range is a median 7% of the largest size. They agree on the order of the charges' volumes.", "series_in_HSE06": {"hydrostatic_pressure": {"volume_change_%": [-1.5, 0.0, 1.5], "pressure_GPa": [2.59, 0.0, -2.42], "band_gap_eV": [6.718, 6.554, 6.395], "charge_+2": {"change_in_formation_energy_meV": [331, 0, -324], "the_same_at_the_conduction_band_meV": [658, 0, -643], "mean_distance_from_S_to_its_1_nearest_O_Å": [1.752, 1.75, 1.748]}, "charge_+1": {"change_in_formation_energy_meV": [255, 0, -248], "the_same_at_the_conduction_band_meV": [418, 0, -407], "mean_distance_from_S_to_its_6_nearest_Mg_Å": [2.308, 2.32, 2.333]}, "charge_0": {"change_in_formation_energy_meV": [266, 0, -259], "mean_distance_from_S_to_its_6_nearest_Mg_Å": [2.268, 2.279, 2.291]}, "(+2/+1)_above_the_valence_band_eV": [0.386, 0.462, 0.539], "(+1/0)_above_the_valence_band_eV": [0.62, 0.609, 0.598]}, "biaxial_strain_on_(0 0 1)_unless_another_is_named": {"strain_%": [-2.0, -1.0, 0.0, 1.0, 2.0], "stress_GPa": [-7.76, -3.63, 0.0, 3.2, 6.02], "volume_change_per_unit_strain": 1.36, "band_gap_eV": [6.792, 6.671, 6.554, 6.392, 6.232], "rise_of_the_valence_top_beyond_its_mean_slope_meV": [51, 29, 0, 15, 28], "charge_+2": {"plane": ["(0 0 1)", "(0 0 1)", null, "(1 0 0)", "(1 0 0)"], "change_in_formation_energy_meV": [703, 353, 0, -276, -540], "the_same_at_the_conduction_band_meV": [1178, 586, 0, -601, -1184], "mean_distance_from_S_to_its_1_nearest_O_Å": [1.751, 1.75, 1.75, 1.746, 1.743]}, "charge_+1": {"plane": ["(0 0 1)", "(0 0 1)", null, "(0 1 0)", "(0 1 0)"], "change_in_formation_energy_meV": [549, 266, 0, -204, -389], "the_same_at_the_conduction_band_meV": [787, 382, 0, -366, -712], "mean_distance_from_S_to_its_6_nearest_Mg_Å": [2.297, 2.309, 2.32, 2.331, 2.343]}, "charge_0": {"change_in_formation_energy_meV": [523, 250, 0, -227, -433], "mean_distance_from_S_to_its_6_nearest_Mg_Å": [2.258, 2.269, 2.279, 2.29, 2.301]}, "(+2/+1)_above_the_valence_band_eV": [0.309, 0.375, 0.462, 0.535, 0.612], "(+1/0)_above_the_valence_band_eV": [0.583, 0.593, 0.609, 0.586, 0.566], "notes": ["At +2%, the two levels of the charge +1 are in reverse order, so it isn't stable at any Fermi level there."]}, "uniaxial_stress_along_[1 1 0]_unless_another_is_named": {"strain_%": [-1.0, 0.0, 1.0], "stress_GPa": [-3.36, 0.0, 3.15], "volume_change_per_unit_strain": 0.65, "band_gap_eV": [6.59, 6.554, 6.438], "rise_of_the_valence_top_beyond_its_mean_slope_meV": [33, 0, 45], "charge_+2": {"direction": ["[0 1 1]", null, "[0 1 -1]"], "change_in_formation_energy_meV": [106, 0, -163], "the_same_at_the_conduction_band_meV": [177, 0, -396], "mean_distance_from_S_to_its_1_nearest_O_Å": [1.75, 1.75, 1.747]}, "charge_+1": {"direction": ["[1 -1 0]", null, "[1 1 0]"], "change_in_formation_energy_meV": [90, 0, -109], "the_same_at_the_conduction_band_meV": [126, 0, -225], "mean_distance_from_S_to_its_6_nearest_Mg_Å": [2.315, 2.32, 2.326]}, "charge_0": {"change_in_formation_energy_meV": [116, 0, -112], "mean_distance_from_S_to_its_6_nearest_Mg_Å": [2.274, 2.279, 2.285]}, "(+2/+1)_above_the_valence_band_eV": [0.446, 0.462, 0.517], "(+1/0)_above_the_valence_band_eV": [0.634, 0.609, 0.606]}}, "run_times": ["HSE06 relaxation and search for lower states of the perfect supercell, in the DFT code (160 atoms): 27 s on one H100.", "HSE06 relaxation and search for lower states, in the DFT code, 3 runs (160 atoms): 26 to 30 s each on one H100.", "HSE06 relaxations and searches for lower states under strain of the perfect supercell, in the DFT code, 2 runs (160 atoms): 40 to 42 s each on one H100.", "HSE06 relaxations and searches for lower states under strain of the perfect supercell, in the DFT code, 6 runs (160 atoms): 38 to 85 s each on one H200.", "HSE06 relaxations and searches for lower states under strain, in the DFT code, 3 runs (160 atoms): 152 to 185 s each on one H100.", "DD-r²SCAN relaxation and search for lower states of the perfect supercell, in the DFT code (160 atoms): 33 s on one H200.", "DD-r²SCAN relaxation and search for lower states, in the DFT code, 3 runs (160 atoms): 37 to 48 s each on one H100.", "r²SCAN relaxation and search for lower states of the perfect supercell, in the DFT code (160 atoms): 104 s on 8 vCPUs (AMD EPYC).", "r²SCAN relaxation and search for lower states, in the DFT code, 3 runs (160 atoms): 218 to 384 s each on 8 vCPUs (AMD EPYC, Intel Xeon)."]}